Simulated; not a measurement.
{"property": "nucleation of a metal on a surface: a small cluster", "metal": "Ru", "atoms": 3, "substrate": "α-cristobalite SiO₂(101) with 4.9 Si–H per nm²", "series": ["Ru clusters on α-cristobalite SiO₂(101) with 4.9 Si–H per nm², by the number of atoms", "Clusters of 3 atoms on α-cristobalite SiO₂(101) with 4.9 Si–H per nm², by the metal", "Clusters of 3 Ru atoms, by the substrate"], "slab": "The slab was cut from the bulk crystal, with two sheets of tetrahedra. Its lowest layers are held at the bulk's places, and their cut bonds are capped with H. Its top was annealed with the learned potential PET-MAD-S 1.6, and r²SCAN+rVV10 then chose among several forms. Its cell has 104 atoms.", "method": "Plane-wave PAW DFT, with a dipole correction, a 2×2 k-mesh and 0.03 eV of Gaussian smearing, from which the energies are extrapolated to none. r²SCAN+rVV10 (cutoff 570 eV) chose the structures. PBEsol (510 eV) and rev-vdW-DF2 (510 eV) relaxed those again wherever they give a value, with no wider search. All are on r²SCAN+rVV10's lattice. In the DFT code each final energy had a search for lower electronic states with collinear spins, which doesn't try every magnetic order. There is no spin–orbit, zero-point or thermal term, and no vibrations were calculated. The free atom is in each method's lowest state, which needn't be the real atom's.", "search": "The learned potentials PET-MAD-S v1.6.0 and PET-OMat-S v1.0.0 (with D3) and a third one relaxed 530 random, grown and altered starts, and any that split or came within 4.3 Å of its periodic image was dropped. r²SCAN+rVV10 at 450 eV on a 1×1 k-mesh shifted off Γ began to relax 9 of their low structures, and went on with 1, of which 1 had the full settings. A potential also chose some of the relaxations' steps, but every structure here ends on DFT's own forces (at most 0.06 eV/Å, or 0.08 in the other relaxed methods).", "definitions": "On the learned potentials most of this metal's clusters break bonds of this surface, so flat and heaped ones aren't compared. The energies are of the lowest structure that was met by relaxing clusters onto the surface, and include any reaction, so the binding against free atoms is only a lower bound. A positive binding is a gain.", "known_errors": "This method missed our own marks against measurements. In r²SCAN+rVV10, dimers' binding on metals had a median error of 47% (0.09 eV; always guessing the measured median gives 34%), too strong in 6 of 14, with the right sign in 10 of 11 changes over 0.1 eV. Lone atoms' binding, nearly all on metals, had a median error of 26% (0.53 eV; always guessing the measured median gives 15%), too strong in 21 of 26, with the right sign in 48 of 62 changes over 0.1 eV. Whether the flat cluster of six is the lower gave the observed wetting in 50 of 59 pairs, and wrongly said 'wets' in 9 and 'does not wet' in 0, while guessing that metals alone are wetted gets 50. No nitride, silica or passivated face was among these. A search of twice the effort from another seed, on 5 random pairs of this sort, ended over 0.1 eV lower for 3 of 10 structures and as much higher for 1 (by at most 0.6 eV, or 4% of that one's binding against free atoms).", "doubts": ["Some of these results are doubtful; see the notes after them."], "energies_eV": {"energy per atom over the bulk metal": {"r²SCAN+rVV10": 2.92, "PBEsol": 2.85, "rev-vdW-DF2": 2.86}, "binding per atom, against free atoms": {"r²SCAN+rVV10": 3.76, "PBEsol": 4.92, "rev-vdW-DF2": 4.3}}, "structures_in_r²SCAN+rVV10": {"surface_cell_ang": [[12.86, 0.0], [-2.05, 12.69]], "lowest": {"shape": "a line", "distances_between_neighbours_ang": [2.2, 2.21], "each_atom's_nearest_in_the_slab_ang": ["H 1.59, Si 2.32", "H 1.59, Si 2.32, O 2.34", "H 1.59, Si 2.31, O 2.40"], "heights_over_the_clean_slab's_highest_atom_but_H_ang": [1.49, 1.2, 1.3], "slab_bonds_parted": {"H–Si": 3}, "largest_move_of_a_slab_atom_but_H_ang": 0.49, "bader_charge_e": -0.39, "atoms'_Hirshfeld_moments_muB": [0.0, 0.0, 0.0], "moment_of_the_cell_muB": 0.0, "highest_filled_and_lowest_empty_level_on_the_mesh_from_the_vacuum_eV": [-5.52, -4.11], "binding_within_the_cluster_lifted_off_and_frozen_eV": 5.19, "binding_of_that_frozen_cluster_to_the_slab_eV": 6.08, "distance_to_its_periodic_image_ang": 9.9, "atoms_from_its_middle_ang": ["Ru 0.11 0.12 0.16", "Ru 1.63 -1.45 -0.13", "Ru -1.73 1.33 -0.03"], "nearest_slab_atoms_ang": ["H 0.82 0.97 1.30", "H -2.65 0.49 0.96", "H 0.79 -2.40 0.85", "Si -2.82 0.26 -1.76", "Si 0.82 -2.82 -1.82", "Si 0.82 1.63 -1.45", "O 3.13 -0.65 -1.73", "O -0.55 2.55 -1.72", "H 4.43 -1.88 -0.05", "Si 2.07 -0.55 -3.01", "O -2.56 1.33 -3.02", "O 1.26 -1.94 -3.17", "O 1.13 0.74 -2.79", "Si -1.66 2.67 -2.94", "H -2.86 4.36 -0.10", "Si 4.61 -1.34 -1.42", "O -2.07 -1.13 -2.15", "O 1.66 -4.24 -1.91"]}}, "lone_adatom": {"in_r²SCAN+rVV10": {"each_atom's_nearest_in_the_slab_ang": ["H 1.63, Si 2.29, O 2.61"], "heights_over_the_clean_slab's_highest_atom_but_H_ang": [1.27], "slab_bonds_parted": {"H–Si": 1}, "largest_move_of_a_slab_atom_but_H_ang": 0.35, "bader_charge_e": -0.14, "atoms'_Hirshfeld_moments_muB": [1.9], "moment_of_the_cell_muB": 2.0, "highest_filled_and_lowest_empty_level_on_the_mesh_from_the_vacuum_eV": [-5.04, -3.2]}}, "free_atom's_unpaired_electrons": {"r²SCAN+rVV10": 4.0, "PBEsol": 4.0, "rev-vdW-DF2": 4.0, "HSE06+D3(BJ)": 4.0}, "bulk_metal_cohesive_energy_eV": {"r²SCAN+rVV10": 6.67, "PBEsol": 7.77, "rev-vdW-DF2": 7.16}, "clean_slab_in_r²SCAN+rVV10": {"band_edges_from_the_vacuum_on_a_2x2_mesh_through_Gamma_eV": [-8.14, -0.75]}, "other_runs": "Those of the lone adatom, the clean slab and the other references are in this pair's record of two atoms, and each smaller cluster's in its own.", "notes_on_the_results": {"doubts": ["Where a surface reacts, a wider search often finds a lower lone adatom, and this one has had none. So no binding of a lone adatom, or against one, is given.", "On the learned potentials, bonds of the slab parted under 100% of the clusters of four that were let down on it. Such structures are many, so a lower one may well have been missed, for the lone adatom too."]}, "run_times": ["relaxations with a learned potential, and not DFT, 2 runs (107 atoms): 10 to 22 s each on one shared H100.", "search for a cluster's structures on the learned potential PET-MAD-S v1.6.0 (107 atoms): 1,167 s on 8 vCPUs (AMD EPYC).", "search for a cluster's structures on the learned potential PET-OMat-S v1.0.0 (107 atoms): 865 s on 8 vCPUs (Intel Xeon).", "r²SCAN+rVV10 points of a first look at a cluster, in the DFT code, 4 runs (107 atoms): 320 to 993 s each on 8 vCPUs (AMD EPYC, Intel Xeon).", "r²SCAN+rVV10 points of a first look at a cluster (first steps chosen on PET-MAD-S v1.6.0, corrected to them), in the DFT code, 3 runs (107 atoms): 218 to 433 s each on 8 vCPUs (AMD EPYC, AMD EPYC 9755).", "r²SCAN+rVV10 points of a first look at a cluster (first steps chosen on PET-OMat-S v1.0.0, corrected to them), in the DFT code, 2 runs (107 atoms): 705 to 900 s each on 8 vCPUs (Intel Xeon).", "r²SCAN+rVV10 points that relax a cluster (first steps chosen on PET-MAD-S v1.6.0, corrected to them), in the DFT code (107 atoms): 158 s on 8 vCPUs (Intel Xeon).", "r²SCAN+rVV10 points that relax a cluster, with the search for lower states (first steps chosen on PET-MAD-S v1.6.0, corrected to them), in the DFT code (107 atoms): 653 s on 16 vCPUs (AMD EPYC 9755).", "PBEsol points that relax a cluster, with the search for lower states (first steps chosen on PET-MAD-S v1.6.0, corrected to them), in the DFT code (107 atoms): 174 s on 16 vCPUs (Intel Xeon 6975P-C).", "rev-vdW-DF2 points that relax a cluster, with the search for lower states (first steps chosen on PET-MAD-S v1.6.0, corrected to them), in the DFT code (107 atoms): 313 s on 16 vCPUs (AMD EPYC).", "r²SCAN+rVV10 single points of a cluster lifted off its slab, with the search for lower states, in the DFT code (3 atoms): 637 s on 8 vCPUs (Intel Xeon)."]}